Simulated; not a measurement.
{"formula": "Ti3S4", "space_group": "P6_3/m", "property": "Bader charges", "method": {"name": "r²SCAN, with Bader's analysis of the density", "program": "our DFT code", "known_error": "In our tests on over 100 crystals, our DFT code's and VASP's mean charges of an element differed by 0.01 e in the median, and by about 0.3 e at most, in perchlorates, where our DFT code's match a calculation with all the electrons."}, "notes": ["Sites are numbered by element in the order of the structure's list, and are given only where an element's atoms differ by 0.05 e or more.", "A Bader charge is not an oxidation state: in a salt it's usually smaller, and in an alloy it also counts how the atoms share the space.", "Our own script averages the atoms' charges, and gives any maximum of the density on a bond between two like atoms of a non-metal or metalloid to those atoms.", "Electrons between the atoms, as in an electride, count as an atom's unless the density has a maximum there."], "caution": "The crystal's structure or ground state is in some doubt; see the notes after the results.", "values": {"mean_charges_e": {"Ti": 1.62, "S": -1.22}, "charges_of_unlike_sites_e": {"S1": -1.37, "S2": -1.17}, "mean_basin_volumes_Å3": {"Ti": 9.4, "S": 24.0}}, "structure": {"cell": {"a": 9.475, "c": 3.412}, "sites": [["Ti", "6h", 0.4867, 0.1337, 0.25], ["S", "2c", "1/3", "2/3", 0.25], ["S", "6h", 0.3578, 0.3091, 0.25]], "relaxed_in": "r²SCAN", "starting_structure": "a guess, made by putting other elements into another crystal's structure, and relaxing or resizing it with learned potentials"}, "ground_state": {"method": "r²SCAN", "program": "our DFT code", "energy_above_hull_meV_per_atom": 0, "magnetic_order": "none"}, "notes_on_the_results": {"notes": ["The basins leave out 6% of the cell, where the density is under 0.001 electrons per bohr³.", "The remaining notes are on the crystal's structure and ground state.", "Only estimates put some other structures of this formula higher, so one may still be lower. They rest partly on a stored DFT result in our DFT code's r²SCAN+rVV10, shifted by a fit to the scale of our DFT code's r²SCAN, and partly on a structure that a learned potential relaxed, and DFT didn't."]}, "run_times": {"this_property": ["Our DFT code, r²SCAN single point with Bader charges (14 atoms, 405 k-points): 9 s on 16 vCPUs (AMD EPYC)."]}}